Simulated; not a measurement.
{"property": "binding of a point defect to a dislocation", "host": "W", "host_structure": "bcc", "dislocation": "1/2⟨111⟩ 71° mixed dislocation", "burgers_vector": "1/2⟨111⟩, 2.73 Å long", "line": "⟨111⟩", "glide_plane": "{110}", "defect": "Ru in place of W", "series": ["Substitutes for W, and its vacancy, at the 1/2⟨111⟩ 71° mixed dislocation in W, by defect", "Ru in place of W at the dislocations of W, by dislocation", "Substitutional Ru at the 1/2⟨111⟩ 71° mixed dislocation in bcc elements, by host"], "definition": "The defect's energy in the perfect crystal less that at its best place found at the core, each over the same cell without it, so that a positive value means attraction. The defect is defined by the atoms added and removed, and may take any shape.", "cell": "A periodic cell of 609 atoms, 8.2 Å long along the line, has two straight dislocations of opposite sign. Each lies 22 Å from the nearest other, and the cell was strained to cancel its mean normal stresses across the line, which leaves shear stresses of up to 0.9 GPa. One dislocation takes the defect.", "method": "Plane-wave PAW DFT in our DFT code, at 0 K, with no vibrations or spin–orbit coupling. Every run has a cutoff of 330 eV (the middle of its fade, and below the program's default for many elements), with our DFT code's larger frozen core for W, and Gaussian smearing of 0.25 eV. PBEsol relaxed the structures, at its own lattice. The values in r²SCAN and RPBE are single points on those, scaled to each one's own volume. Each supercell's energy follows our DFT code's search for lower electronic states, magnetic ones included. The reference is a perfect supercell of 216 atoms with the same length along the line. Forces are under 0.02 eV/Å, with the atoms over 11 Å across the line from the defect held, on a 1×1×2 k-mesh that is shifted by a quarter step. Half-shifted meshes of 2×2×8 and 3×3×8 in the two cells, run from the same moments with no new search, change PBEsol's binding by -0.08 eV, which is added to each method's value. They also decide between places within 0.08 eV.", "search": "At the core the learned potential PET-MAD made 31 relaxations, from unlike sites and from random leaps. DFT relaxed 5 structures: the lowest of those and some sites picked for their strain or bonding. The perfect crystal was searched likewise, with 1 in DFT.", "known_errors": "This kind of calculation narrowly missed its check against measurements. r²SCAN gave 9 of 13 bindings within a factor of 1.5 (median error 18%), while H in Al, N in Fe, O in Ta and Ag in Al were 36 to 70% too weak. Differences between like cases had 13 of 16 signs right, but a median error of 53%, where 50% was allowed. That covers only the hosts Al, Fe, Ni, Cu, Ag, Ta and W. In a test with embedded-atom potentials, this cell bound a vacancy 9% more strongly in W and 9% more strongly in Fe than a cell over twice as wide. In 5 DFT repeats, a line at least half as long again changed the binding by 0.015 eV (3%) on average. In 11 random cases, a search twice as wide and from another seed changed none by over 0.03 eV (3%). On nine bindings in Al, Cu, Mo and W, eight of them in smaller cells, r²SCAN in VASP differed by 0.012 eV (2%) on average, and by at most 0.035 eV (9%). On 27 in Al, Nb and Ta it differed by 0.029 eV (4%) on average, and most for Fe, whose moments differed too: by 0.12 eV (14%) in Ta, and by 0.23 eV in Nb, where our DFT code found no binding. In 58 tests of r²SCAN, PBEsol and RPBE on small cells, these settings gave forces within 0.5% of those at 600 eV with the default cores.", "binding_energy_eV": {"PBEsol": 1.1, "r²SCAN": 1.13, "RPBE": 1.04}, "agreement": "All find attraction. They span 0.09 eV, or 8% of their mean size.", "by_place": {"about": "PBEsol's binding at each unlike place that it relaxed, on the relaxations' mesh, plus the finer meshes' change of the best place's binding. So the other rows can be 0.1 eV off.", "columns": ["x from the core's middle (Å)", "y", "the clean site's volume (% over the crystal's)", "nearest atoms", "binding (eV)"], "rows": [[-1.2, -0.6, -3.1, "12 W at 2.45–3.06 Å", 1.1], [1.2, -0.5, -2.9, "11 W at 2.45–3.04 Å", 1.08], [-1.3, 2.0, 13.0, "10 W at 2.60–3.23 Å", 0.48], [0.0, -2.8, -5.1, "14 W at 2.61–3.12 Å", 0.31], [-16.2, 0.2, -0.1, "14 W at 2.73–3.13 Å", -0.03, "between the dislocations"]]}, "structures_in_PBEsol": {"about": "Of the main states. Atoms are given in Å from the guest, with z along the line, and at the core y normal to {110}. The crystal's nearest neighbours are 2.73 Å apart. A Löwdin charge depends on its basis, and suits only a comparison of the two places.", "clean_core": {"atoms_unlike_the_crystal's_by_common_neighbour_analysis_in_2.73_ang_of_line": {"other": 4}}, "at_the_core": {"ang_from_the_core's_middle": 1.3, "side": "the extra half-plane's (compressed)", "clean_site's_Voronoi_volume_percent_over_the_crystal's": -3.1, "nearest_atoms": "12 W at 2.45–3.06 Å", "ang_off_its_site": 0.08, "host_atoms_that_moved_over_0.3_bonds": 0, "Lowdin_charge_e": 0.16, "moment_added_to_the_cell_muB": 0.0, "atoms": ["Ru 0.00 0.00 0.00", "W 2.29 0.12 0.87", "W -2.33 0.23 -0.86", "W -1.26 -2.12 0.95", "W 1.19 -2.19 -0.94", "W 0.02 0.07 2.72", "W 0.02 0.05 -2.74", "W -0.33 2.45 1.24", "W -0.38 2.41 -1.49", "W 2.32 0.09 -1.83", "W -2.33 0.22 1.86", "W -1.26 -2.12 -1.78", "W 1.19 -2.18 1.79", "W 2.88 2.47 -0.30", "W -3.15 2.55 0.22"]}, "in_the_perfect_crystal": {"nearest_atoms": "14 W at 2.74–3.13 Å", "ang_off_its_site": 0.0, "host_atoms_that_moved_over_0.3_bonds": 0, "Lowdin_charge_e": 0.2, "moment_added_to_the_cell_muB": 0.0, "atoms": ["Ru 0.00 0.00 0.00", "W 0.00 0.00 -2.74", "W 0.00 0.00 2.74", "W -1.29 -2.24 0.91", "W -2.58 0.00 -0.91", "W 2.58 0.00 0.91", "W 1.29 2.24 -0.91", "W 1.29 -2.24 -0.91", "W -1.29 2.24 0.92", "W 1.28 -2.21 1.81", "W -1.28 2.21 -1.81", "W -1.28 -2.21 -1.81", "W 2.55 0.00 -1.81", "W -2.55 0.00 1.81", "W 1.28 2.21 1.81"]}}, "run_times": ["PBEsol relaxation of the host alone in the dipole's cell, with a search for lower electronic states, in our DFT code (609 atoms): 134 s on one H200.", "a search of a defect's sites and shapes, with the learned potential PET-MAD, 2 runs (216 to 609 atoms): 86 to 200 s each on 16 vCPUs (AMD EPYC).", "PBEsol relaxation of the defect in the dipole's cell, with a search for lower electronic states, in our DFT code, 5 runs (609 atoms): 122 to 135 s each on one H100.", "PBEsol single point of the host alone in the dipole's cell, on a finer mesh, in our DFT code (609 atoms): 82 s on one H100.", "PBEsol single point of the defect in the dipole's cell, on a finer mesh, in our DFT code, 2 runs (609 atoms): 86 to 93 s each on one H100.", "r²SCAN single point of the defect in the dipole's cell, with a search for lower electronic states, in our DFT code (609 atoms): 195 s on one H100.", "r²SCAN single point of the host alone in the dipole's cell, with a search for lower electronic states, in our DFT code (609 atoms): 190 s on one H200.", "RPBE single point of the defect in the dipole's cell, with a search for lower electronic states, in our DFT code (609 atoms): 107 s on one H100.", "RPBE single point of the host alone in the dipole's cell, with a search for lower electronic states, in our DFT code (609 atoms): 99 s on one H100.", "PBEsol relaxation of the host alone in the perfect supercell, with a search for lower electronic states, in our DFT code (216 atoms): 1,036 s on 8 vCPUs (AMD EPYC).", "PBEsol relaxation of the defect in the perfect supercell, with a search for lower electronic states, in our DFT code (216 atoms): 1,624 s on 8 vCPUs (AMD EPYC).", "PBEsol single point of the host alone in the perfect supercell, on a finer mesh, in our DFT code (216 atoms): 25 s on one H200.", "PBEsol single point of the defect in the perfect supercell, on a finer mesh, in our DFT code (216 atoms): 23 s on one H100.", "r²SCAN single point of the defect in the perfect supercell, with a search for lower electronic states, in our DFT code (216 atoms): 2,371 s on 8 vCPUs (Intel Xeon).", "r²SCAN single point of the host alone in the perfect supercell, with a search for lower electronic states, in our DFT code (216 atoms): 1,299 s on 8 vCPUs (AMD EPYC).", "RPBE single point of the defect in the perfect supercell, with a search for lower electronic states, in our DFT code (216 atoms): 1,409 s on 8 vCPUs (AMD EPYC).", "RPBE single point of the host alone in the perfect supercell, with a search for lower electronic states, in our DFT code (216 atoms): 767 s on 8 vCPUs (AMD EPYC)."]}